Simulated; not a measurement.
{"material": "Fm-3m PbSe(100) on P-4m2 InGaSb₂(100) [zincblende (110)]", "family": "junctions of semiconductors and insulators", "design": {"substrate": "InGaSb2", "film": "PbSe", "fit": 1}, "method": "One abrupt interface between two stoichiometric slabs in vacuum, at 0 K, with the film strained to the substrate. Indices are on the axes of each space group's standard setting. Each crystal was relaxed beforehand in r²SCAN+rVV10 in VASP. The learned potential PET-MAD ranked its faces and endings, and with D3 chose the arrangement, and but for magnetic metals and some other magnets set the film's thinning and inner displacements and each slab's far face, which DFT holds as they are. r²SCAN+rVV10 in our DFT code (PAW, 480 eV, dipole correction) relaxed up to 6 Å on each side of the interface, and the same atoms of each slab alone, for up to three pairs of endings. The values are those of the pair with the highest work of separation less the cost of its two cuts, which is the potential's less what the bare slabs gain in DFT. Band edges are those of the unstrained bulk crystals in HSE06, plus any spin–orbit shift, lined up by the atoms' potentials in each slab's middle, and followed to the interface along any field there. The spin–orbit shifts of InGaSb₂ and PbSe are HSE06's own, on that build. They're how far the whole zone's edges move, against the mean potential, when the coupling is turned on.", "check_against_measurements": {"summary": "The valence offsets were compared with published measurements on 103 pairs, whatever face was measured, and the conduction offsets on 40, many of them derived from measured gaps. They were 0.91 and 0.93 eV off (root mean square). Half of the valence offsets were within 0.38 eV, but 19 missed by over 1 eV, and the worst by 3.9 eV. Sorted afterwards, those with a face that is said to be made neutral by a partly filled plane, or with a warning of a field, did no better than predicting no change, and those with a gap of over 6 eV were about 1.2 eV off. The work and the dipole are unchecked. About a fifth of the library was added after this comparison: most of its magnets, ordered alloys and semimetals, every crystal of over 24 atoms, and those with Pr, Nd or a noble gas.", "properties": {"valence offset": {"bar": "missed, with a mean error in a change of 0.92 eV, against a bar of 0.35 and 1.76 for predicting no change", "least_change_taken_as_resolved": "0.95 eV"}, "conduction offset": {"bar": "missed, with a mean error in a change of 0.70 eV, against a bar of 0.35 and 1.42 for predicting no change", "least_change_taken_as_resolved": "0.95 eV"}}}, "known_limit": "Our DFT code often warns that a k-mesh, which is shifted off Γ, lacks the crystal's symmetry. For 107 bulk crystals with that warning, the HSE06 gaps were within 0.1 eV of VASP's. Its effect on the slabs is untested.", "warnings": ["Under this face, InGaSb₂'s ordered cell has planes with unlike shares of In and Ga, where a random alloy's are alike. So its bare levels and the values belong to this ordering and ending, and needn't be the alloy's.", "InGaSb₂ is a small ordered cell, which stands for a crystal whose mixed atoms are usually disordered. Its gap and band edges may differ from a random one's by a few tenths of an eV.", "Nothing tests how far the two crystals would react in time, or whether this interface could be grown. Other faces, endings or oxygen contents can give very different values."], "caution": "Some of these results are doubtful; see the notes after them.", "substrate": {"formula": "InGaSb2", "space_group": "P-4m2", "lattice_lengths_A": [4.445, 4.445, 6.388], "face": "(100)", "cells_in_the_ending": 1, "outer_planes_before_relaxing": "InSb, GaSb at 2.2 Å", "on_the_relaxed_bare_face": "each element's outermost atom lies at a depth of 0.0 Å for Sb, 0.7 Å for In and 2.4 Å for Ga", "hse06_gap_eV": 0.08, "r2scan_rvv10_gap_without_spin_orbit_coupling_eV": 0.06, "spin_orbit_coupling_included": true, "bare_ionisation_energy_eV": 4.41, "bare_electron_affinity_eV": 4.33}, "film": {"formula": "PbSe", "space_group": "Fm-3m", "lattice_lengths_A": [6.145, 6.145, 6.145], "face": "(100)", "cells_in_the_ending": 1, "outer_planes_before_relaxing": "PbSe, PbSe at 3.1 Å", "on_the_relaxed_bare_face": "each element's outermost atom lies at a depth of 0.0 Å for Se and 0.0 Å for Pb", "note": "The lattice lengths are the unstrained crystal's, and the bare levels the strained film's.", "hse06_gap_eV": 0.15, "r2scan_rvv10_gap_without_spin_orbit_coupling_eV": 0.57, "spin_orbit_coupling_included": true, "bare_ionisation_energy_eV": 4.51, "bare_electron_affinity_eV": 4.36}, "fit": "3 cells of PbSe(100) on 2 of InGaSb₂(100), with [011] along [010], in 56.8 Å² and 88 atoms; the film is strained by +2.3% and −2.0% in the plane and +0.2% along its normal", "values": {"valence_offset_eV": null, "conduction_offset_eV": null, "work_of_separation_J_per_m2": 0.51, "shortest_distance_across_A": 2.78, "interface_dipole_eV": null, "alignment": null}, "standard_errors": {}, "definitions": {"valence_offset_eV": "The film's valence edge less the substrate's.", "conduction_offset_eV": "The film's conduction edge less the substrate's.", "work_of_separation_J_per_m2": "The energy to part the interface into two relaxed slabs, with the film still strained.", "shortest_distance_across_A": "The shortest distance between an atom of the substrate and one of the film.", "interface_dipole_eV": "How far joining raises the film's levels against the substrate's, from where a common vacuum level puts them."}, "search": ["the learned potential PET-MAD, with D3's dispersion, relaxed 32 placings of 2 pairs of endings, and has a work of separation of 0.51 J/m² for this one", "InGaSb₂ ends, before relaxing and in one cell of its face, in InSb, GaSb at 2.2 Å", "PbSe ends, before relaxing and in one cell of its face, in PbSe, PbSe at 3.1 Å", "InGaSb₂'s indices are on its ordered cell's axes, and its (100) is the (110) face of its parent zincblende"], "other_endings": null, "bonding": "shortest distance across 2.78 Å (Se–In, the film's atom first); contacts within 1.17 times their covalent radii and 0.7 Å of both atoms' shortest: Se–In 3.5 per nm² at 2.78–2.84 Å, Pb–Sb 3.5 per nm² at 3.04–3.10 Å", "structure": {"cell_A": [[4.445, 0.0, 0.0], [0.0, 12.776, 0.0], [0.0, 0.0, 60.48]], "symbols": "Ga Sb In Sb Ga Sb In Sb Ga Sb In Sb Ga Sb In Sb Ga Sb In Sb Ga Sb In Sb Ga Sb In Sb Ga Sb In Sb Ga Sb In Sb Ga Sb In Sb Pb Se Pb Se Pb Se Pb Se Pb Se Pb Se Pb Se Pb Se Pb Se Pb Se Pb Se Pb Se Pb Se Pb Se Pb Se Pb Se Pb Se Pb Se Pb Se Pb Se Pb Se Pb Se Pb Se Pb Se", "substrate_atoms": 40, "positions_from_the_learned_potential_A": [[2.22, 2.76, 8.74], [4.44, 1.56, 7.88], [0.0, 0.08, 10.31], [2.22, 4.74, 10.47], [2.22, 3.19, 12.64], [0.0, 1.71, 12.64], [0.0, 0.0, 14.86], [2.22, 4.68, 14.86], [2.22, 3.19, 17.09], [0.0, 1.71, 17.09], [0.0, 0.0, 19.31], [2.22, 4.68, 19.31], [2.22, 3.19, 21.53], [0.0, 1.71, 21.53], [4.43, 0.11, 23.85], [2.22, 4.63, 23.76], [2.21, 3.24, 26.05], [4.43, 1.73, 26.19], [4.43, 12.47, 28.21], [2.21, 4.78, 28.19], [2.22, 9.15, 8.74], [4.44, 7.95, 7.88], [0.0, 6.47, 10.31], [2.22, 11.12, 10.47], [2.22, 9.58, 12.64], [0.0, 8.1, 12.64], [0.0, 6.39, 14.86], [2.22, 11.07, 14.86], [2.22, 9.58, 17.09], [0.0, 8.1, 17.09], [0.0, 6.39, 19.31], [2.22, 11.07, 19.31], [2.22, 9.58, 21.53], [0.0, 8.1, 21.53], [4.44, 6.34, 23.74], [2.21, 11.18, 23.65], [2.21, 9.58, 25.72], [4.44, 8.15, 25.86], [4.43, 6.46, 28.07], [2.21, 10.86, 28.0], [4.41, 12.04, 52.58], [2.19, 1.39, 52.6], [2.19, 1.4, 49.7], [4.41, 12.04, 49.7], [4.41, 12.04, 46.5], [2.19, 1.4, 46.5], [2.19, 1.4, 43.42], [4.41, 12.04, 43.42], [4.41, 12.04, 40.34], [2.19, 1.4, 40.34], [2.19, 1.4, 37.26], [4.41, 12.04, 37.26], [4.42, 12.0, 34.14], [2.19, 1.38, 34.08], [2.2, 1.49, 31.18], [4.42, 12.24, 31.03], [4.41, 7.78, 52.58], [2.19, 9.91, 52.6], [2.19, 9.91, 49.7], [4.41, 7.78, 49.7], [4.41, 7.79, 46.5], [2.19, 9.91, 46.5], [2.19, 9.91, 43.42], [4.41, 7.79, 43.42], [4.41, 7.79, 40.34], [2.19, 9.91, 40.34], [2.19, 9.91, 37.26], [4.41, 7.79, 37.26], [4.42, 7.82, 34.27], [2.19, 9.91, 34.25], [2.2, 9.77, 30.83], [4.42, 7.79, 30.5], [4.41, 3.52, 52.58], [2.19, 5.65, 52.6], [2.19, 5.66, 49.7], [4.41, 3.52, 49.7], [4.41, 3.53, 46.5], [2.19, 5.66, 46.5], [2.19, 5.66, 43.42], [4.41, 3.53, 43.42], [4.41, 3.53, 40.34], [2.19, 5.66, 40.34], [2.19, 5.66, 37.26], [4.41, 3.53, 37.26], [4.42, 3.56, 34.18], [2.19, 5.7, 34.25], [2.2, 5.53, 31.17], [4.42, 3.59, 31.32]], "relaxed_positions_A": [[2.22, 2.76, 8.74], [4.44, 1.56, 7.88], [0.0, 0.08, 10.31], [2.22, 4.74, 10.47], [2.22, 3.19, 12.64], [0.0, 1.71, 12.64], [0.0, 0.0, 14.86], [2.22, 4.68, 14.86], [2.22, 3.19, 17.09], [0.0, 1.71, 17.09], [0.0, 0.0, 19.31], [2.22, 4.68, 19.31], [2.22, 3.19, 21.53], [0.0, 1.71, 21.53], [4.44, 0.11, 23.86], [2.22, 4.64, 23.75], [2.21, 3.25, 26.04], [4.43, 1.74, 26.2], [4.43, 12.46, 28.18], [2.21, 4.74, 28.22], [2.22, 9.15, 8.74], [4.44, 7.95, 7.88], [0.0, 6.47, 10.31], [2.22, 11.12, 10.47], [2.22, 9.58, 12.64], [0.0, 8.1, 12.64], [0.0, 6.39, 14.86], [2.22, 11.07, 14.86], [2.22, 9.58, 17.09], [0.0, 8.1, 17.09], [0.0, 6.39, 19.31], [2.22, 11.07, 19.31], [2.22, 9.58, 21.53], [0.0, 8.1, 21.53], [4.44, 6.34, 23.74], [2.21, 11.18, 23.66], [2.21, 9.57, 25.71], [4.43, 8.14, 25.88], [4.43, 6.45, 28.1], [2.21, 10.83, 28.0], [4.42, 12.07, 52.56], [2.2, 1.42, 52.58], [2.19, 1.42, 49.68], [4.42, 12.06, 49.67], [4.42, 12.07, 46.47], [2.2, 1.42, 46.47], [2.2, 1.42, 43.4], [4.42, 12.07, 43.4], [4.42, 12.07, 40.32], [2.2, 1.42, 40.32], [2.2, 1.42, 37.24], [4.42, 12.07, 37.24], [4.42, 12.02, 34.14], [2.2, 1.4, 34.08], [2.2, 1.5, 31.16], [4.42, 12.21, 31.01], [4.42, 7.81, 52.56], [2.2, 9.93, 52.58], [2.19, 9.94, 49.68], [4.42, 7.81, 49.67], [4.42, 7.81, 46.47], [2.2, 9.94, 46.47], [2.2, 9.94, 43.4], [4.42, 7.81, 43.4], [4.42, 7.81, 40.32], [2.2, 9.94, 40.32], [2.2, 9.94, 37.24], [4.42, 7.81, 37.24], [4.42, 7.82, 34.26], [2.2, 9.93, 34.22], [2.2, 9.79, 30.86], [4.43, 7.78, 30.54], [4.42, 3.55, 52.56], [2.2, 5.67, 52.58], [2.19, 5.68, 49.68], [4.42, 3.55, 49.67], [4.42, 3.55, 46.47], [2.2, 5.68, 46.47], [2.2, 5.68, 43.4], [4.42, 3.55, 43.4], [4.42, 3.55, 40.32], [2.2, 5.68, 40.32], [2.2, 5.68, 37.24], [4.42, 3.55, 37.24], [4.42, 3.56, 34.17], [2.2, 5.71, 34.24], [2.2, 5.56, 31.21], [4.42, 3.59, 31.3]], "largest_force_eV_per_A": 0.026}, "notes_on_the_results": {"warnings": ["Spin–orbit coupling may close or invert InGaSb₂'s gap, so its edges may be out by a few tenths of an eV.", "Spin–orbit coupling may close or invert PbSe's gap, so its edges may be out by a few tenths of an eV.", "The comparison with measurements had no search of the whole zone, and took every spin–orbit shift from r²SCAN, so it doesn't test how the edges of InGaSb₂ and PbSe are found here."], "why_null": "Values of valence_offset_eV, conduction_offset_eV, interface_dipole_eV, alignment and other_endings that aren't known to be sound are left out."}, "run_times": ["structure search with the learned potential PET-MAD and D3 (88 atoms): 106 s on 16 vCPUs (Intel Xeon).", "r²SCAN+rVV10 potentials and edges of a bulk crystal in our DFT code, 2 runs (2 to 4 atoms): 4 s each on 16 vCPUs (AMD EPYC).", "HSE06 band edges of a bulk crystal in our DFT code, 2 runs (2 to 4 atoms): 6 s each on 16 vCPUs (AMD EPYC).", "r²SCAN+rVV10 relaxation of a slab in our DFT code, 5 runs (40 to 88 atoms): 55 to 248 s each on 16 vCPUs (AMD EPYC).", "r²SCAN+rVV10 single point of a slab in our DFT code, 5 runs (40 to 88 atoms): 32 to 158 s each on 16 vCPUs (AMD EPYC).", "HSE06 band edges of InGaSb₂, at listed points and over the zone, in our DFT code (4 atoms): 8 s on 16 vCPUs (AMD EPYC).", "HSE06 band edges of InGaSb₂ over the zone, without and with spin–orbit coupling, each started from r²SCAN, in our DFT code (4 atoms): 70 s on 16 vCPUs (Intel Xeon).", "HSE06 band edges of PbSe, at listed points and over the zone, in our DFT code (2 atoms): 9 s on 16 vCPUs (Intel Xeon).", "HSE06 band edges of PbSe over the zone, without and with spin–orbit coupling, each started from r²SCAN, in our DFT code (2 atoms): 41 s on 16 vCPUs (Intel Xeon)."]}